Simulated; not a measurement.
{"formula": "LaCu4Sb3", "space_group": "P4/mmm", "property": "orbital make-up of the electronic states", "method": {"name": "r²SCAN, with Löwdin's projections of the states", "program": "our DFT code", "known_error": "In our tests on 61 crystals, our DFT code and VASP agreed within 0.05 eV on a centre and 1 point on a share nine times in ten, but another choice of orbitals often changes a share by 10 to 60% of itself, and typically moves a centre by 0.1 eV, or by 0.3 for an early metal's d and 0.7 for a metal's p."}, "notes": ["Our DFT code projects the states on free atoms' orbitals, made orthogonal by Löwdin's method, and our own script averages over energy, so counts and shares are approximate.", "A shell's centre is the mean energy of the middle 80% of its filled states, over all its element's atoms, and its marks are the means around their 10% and 90% points. Its count includes its share of the bonds, so a formally empty shell has one too.", "Energies are from the Fermi level, and states are counted down to −12 eV, or −17 for La 5d, Sb 5s and Sb 5p. A shell may have gaps between its marks, so its centre is a mean and needn't be a level. Weight in a distant band can pull a mark far out, and the centre too.", "Densities of states are of both spins, and are converged to about 5%, except beside narrow peaks and in dips. Those at the Fermi level are averaged over about 0.1 eV, so beside a steep edge they take in its tail.", "The rest of the states lies in shells that aren't named, such as most elements' outer s, or in no orbital, as between the atoms. Most metals' empty p shells aren't projected on, so their neighbours' counts and shares take in part of that weight.", "The d shell of La is wide enough to take in part of the neighbours' states, so its weight in the filled states and at the Fermi level can be too high.", "The f shell of La is empty in the free atom, so its count is mixed in from other states, and its weight in the filled states and at the Fermi level depends much on the projection.", "These states are calculated without spin–orbit coupling, which would split Sb 5p."], "caution": "The crystal's structure or ground state is in some doubt; see the notes after the results.", "structure": {"cell": {"a": 4.549, "c": 7.971}, "sites": [["La", "1a", 0, 0, 0], ["Cu", "4i", 0, 0.5, 0.3319], ["Sb", "1b", 0, 0, 0.5], ["Sb", "2h", 0.5, 0.5, 0.1772]], "relaxed_in": "r²SCAN", "starting_structure": "a guess, made by putting other elements into a known structure and scaling its cell"}, "values": {"filled_shells": {"La 5d": {"electrons_per_atom": 2.2, "centre_eV": -2.96, "lower_mark_eV": null, "upper_mark_eV": -0.7}, "La 4f": {"electrons_per_atom": 0.2, "centre_eV": -1.55, "lower_mark_eV": -4.9, "upper_mark_eV": -0.2}, "Cu 3d": {"electrons_per_atom": 9.8, "centre_eV": -3.46, "lower_mark_eV": -4.5, "upper_mark_eV": -2.4}, "Sb 5s": {"electrons_per_atom": 1.6, "centre_eV": -10.43, "lower_mark_eV": -11.8, "upper_mark_eV": -4.8}, "Sb 5p": {"electrons_per_atom": 3.9, "centre_eV": -4.0, "lower_mark_eV": -6.2, "upper_mark_eV": -1.1}}, "states_at_the_fermi_level_per_eV_per_atom": 0.19, "mean_states_per_eV_per_atom_in_ranges_from_the_fermi_level": {"−1.5 to 0 eV": 0.33, "−0.3 to 0 eV": 0.25, "0 to 0.3 eV": 0.17, "0 to 1.5 eV": 0.8}, "shares_at_the_fermi_level_percent": {"Sb 5p": 38, "Cu 3d": 16, "La 5d": 15, "La 4f": 8, "Sb 5s": 3, "the rest": 20}, "states_at_the_fermi_level_per_eV_per_atom_of_its_element": {"La 5d": 0.23, "La 4f": 0.12, "Cu 3d": 0.058, "Sb 5s": 0.016, "Sb 5p": 0.19}}, "ground_state": {"method": "r²SCAN", "program": "our DFT code", "energy_above_hull_meV_per_atom": 131, "magnetic_order": "none"}, "notes_on_the_results": {"notes": ["Part of La 5d lies far down, among the s bands, which pull its lower mark down to −8.3 eV, so that isn't given as a value.", "Within 1.5 eV of the Fermi level the density of states, per eV and atom and averaged over about 0.1 eV, is highest (4.59) at the upper end of that range. Within 1.5 eV of the Fermi level it is lowest (0.15) at +0.10 eV.", "The remaining notes are on the crystal's structure and ground state.", "Another structure of this formula, one built by analogy with a form of LaCu₄P₃, in space group P4/nmm, lies 30 meV per atom below the crystal."]}, "run_times": {"this_property": ["Our DFT code, r²SCAN single point with density of states (8 atoms, 320 k-points, 2,025-point k-mesh for the density of states): 15 s on 16 vCPUs (AMD EPYC)."]}}